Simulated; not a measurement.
{"formula": "Cu6GeNbS8", "space_group": "P6_3mc", "property": "orbital make-up of the electronic states", "method": {"name": "r²SCAN, with Löwdin's projections of the states", "program": "our DFT code", "known_error": "In our tests on 61 crystals, our DFT code and VASP agreed within 0.05 eV on a centre and 1 point on a share nine times in ten, but another choice of orbitals often changes a share by 10 to 60% of itself, and typically moves a centre by 0.1 eV, or by 0.3 for an early metal's d and 0.7 for a metal's p."}, "notes": ["Our DFT code projects the states on free atoms' orbitals, made orthogonal by Löwdin's method, and our own script averages over energy, so counts and shares are approximate.", "A shell's centre is the mean energy of the middle 80% of its filled states, over all its element's atoms, and its marks are the means around their 10% and 90% points. Its count includes its share of the bonds, so a formally empty shell has one too.", "Energies are from the Fermi level, and states are counted down to −12 eV, or −17 for Ge 4s, Ge 4p, Nb 4d and S 3p. A shell may have gaps between its marks, so its centre is a mean and needn't be a level. Weight in a distant band can pull a mark far out, and the centre too.", "Densities of states are of both spins, and are converged to about 5%, except beside narrow peaks and in dips. Those at the Fermi level are averaged over about 0.1 eV, so beside a steep edge they take in its tail.", "The rest of the states lies in shells that aren't named, such as most elements' outer s, or in no orbital, as between the atoms. Most metals' empty p shells aren't projected on, so their neighbours' counts and shares take in part of that weight."], "values": {"filled_shells": {"Cu 3d": {"electrons_per_atom": 9.7, "centre_eV": -2.13, "lower_mark_eV": -4.0, "upper_mark_eV": -0.8}, "Ge 4s": {"electrons_per_atom": 1.3, "centre_eV": -10.34, "lower_mark_eV": -14.9, "upper_mark_eV": -5.3}, "Ge 4p": {"electrons_per_atom": 2.1, "centre_eV": null, "lower_mark_eV": null, "upper_mark_eV": -2.0}, "Nb 4d": {"electrons_per_atom": 4.2, "centre_eV": null, "lower_mark_eV": null, "upper_mark_eV": -1.1}, "S 3p": {"electrons_per_atom": 4.7, "centre_eV": -3.7, "lower_mark_eV": -5.7, "upper_mark_eV": -0.7}}, "states_at_the_fermi_level_per_eV_per_atom": 0.43, "mean_states_per_eV_per_atom_in_ranges_from_the_fermi_level": {"−1.5 to 0 eV": 0.99, "−0.3 to 0 eV": 0.71, "0 to 0.3 eV": 0.21, "0 to 1.5 eV": 0.043}, "shares_at_the_fermi_level_percent": {"S 3p": 48, "Cu 3d": 46, "Nb 4d": 2, "the rest": 3}, "states_at_the_fermi_level_per_eV_per_atom_of_its_element": {"Cu 3d": 0.52, "Ge 4s": 0.004, "Ge 4p": 0.032, "Nb 4d": 0.15, "S 3p": 0.41}}, "structure": {"cell": {"a": 7.506, "c": 12.412}, "sites": [["Cu", "6c", 0.1598, 0.8402, 0], ["Cu", "6c", 0.4954, 0.5046, 0.2459], ["Ge", "2a", 0, 0, 0.2468], ["Nb", "2b", "1/3", "2/3", 0.8743], ["S", "2a", 0, 0, 0.4285], ["S", "2b", "1/3", "2/3", 0.6882], ["S", "6c", 0.1645, 0.8355, 0.183], ["S", "6c", 0.5008, 0.4992, 0.9356]], "relaxed_in": "r²SCAN", "starting_structure": "a guess, made by putting other elements into another crystal's structure, and relaxing or resizing it with learned potentials"}, "ground_state": {"method": "r²SCAN", "program": "our DFT code", "energy_above_hull_meV_per_atom": 21, "magnetic_order": "none"}, "notes_on_the_results": {"notes": ["Part of Ge 4p lies far down, among the s bands, which pull its lower mark down to −13.8 eV, and can pull its centre too, which comes out at −6.79 eV, so neither is given as a value.", "Part of Nb 4d lies far down, among the s bands, which pull its lower mark down to −9.2 eV, and can pull its centre too, which comes out at −3.70 eV, so neither is given as a value.", "Within 1.5 eV of the Fermi level the density of states, per eV and atom and averaged over about 0.1 eV, is highest (1.69) at −1.40 eV. It stays above half of that from −2.38 to −0.78 eV, which reaches beyond those 1.5 eV. Unaveraged, it is under 0.002, as in a gap or a very light band, from about +0.28 to +1.33 eV.", "The remaining notes are on the crystal's structure and ground state.", "The ground state's Fermi level lies about 0.3 eV below a gap of about 1.0 eV, with 2 holes between them for every 32 atoms."]}, "run_times": {"this_property": ["Our DFT code, r²SCAN single point with density of states (32 atoms, 108 k-points, 600-point k-mesh for the density of states): 2.1 min on 16 vCPUs (AMD EPYC)."]}}